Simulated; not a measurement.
{"subject": "Diffusion of As in place of Si, with one Si vacancy, along the (011) twin boundary of TiSi2 (C54)", "series": ["Vacancies, alone or with a guest, diffusing along the (011) twin boundary of TiSi2 (C54), in which the moving element changes", "Diffusion of As in place of Si, with one Si vacancy, along grain boundaries of TiSi2 (C54), in which the boundary changes"], "method": "Plane-wave PAW r²SCAN, at a cutoff of 390 eV, with no spin–orbit coupling, zero-point energy, tunnelling or entropy. The periodic cell has 192 sites and one defect, 11.2 Å from its images. Its size is fixed, as are the atoms at its second boundary, 12.0 Å away. The perfect crystal's cell has 96 sites, and meshes that are about as dense. A learned potential proposed the defect's forms and the hops between them, some of several atoms at once, within about 4.5 Å of the boundary. An optimiser of ours then relaxed on r²SCAN's forces the forms that might be lowest, and the forms and saddles of the lowest routes, aiming at 0.03 eV/Å, on 4 k-points and with a Gaussian smearing of 0.25 eV. Those runs had no spin. It passed by those of the host's hops that the potential, corrected by the case's DFT results, put about 0.3 eV or more under their route's top. Hops in which atoms pass from site to site in a ring round the cell, or that take an antisite about half its width from the rest of the defect, were left out. Each relaxed hop was traced from end to end, in steps that move no atom by more than about 1 Å, so a short one may have no points but its ends and its top. No frequencies were calculated. Each energy is a single point on 22 k-points, with a search for lower electronic states, extrapolated from a smearing of 0.15 eV. There the program solves a few k-points and interpolates to the rest, and the search's trials take a coarser mesh. The other methods are such single points on r²SCAN's deciding structures, on 22 k-points, scaled to their own volume of TiSi2: PBEsol (330 eV, lengths × 0.996) and RPBE (330 eV, lengths × 1.0114). Lengths, charges and moments are r²SCAN's. A route is a chain of hops that carries As on without end, at least partly along the named direction, and its migration barrier is its highest point over that defect's lowest form. A guest and its vacancy or extra atom travel together, within about half the cell's width, so routes on which they part are left out. Of the host's atoms only Si was sent from site to site, so forms and routes with antisites weren't sought, though any that turned up count. They could raise or lower the barrier. Each migration barrier counts from the lowest state in its own cell, so where the boundary binds the mover it can have a higher one than the crystal and still carry more.", "known_errors": "In random cases without a gap, a second search, twice as hard and on another potential, changed the easiest direction's value by 0.03 eV on average (2% of the mean value), and by over 0.1 eV in 4 of 32, and the other direction's by 0.02 eV on average (1% of the mean value), and by over 0.1 eV in 3 of 32. In tests, mostly of metals' grain boundaries, a new search in a cell of about twice the area changed the easiest direction's value by 0.15 eV on average (8% of the mean value), and by over 0.1 eV in 7 of 12, and the other direction's by 0.13 eV on average (6% of the mean value), and by over 0.1 eV in 3 of 11. One ordered boundary or interface at 0 K isn't a real one, which is more disordered and has many routes. ", "lab_check": "Too few measurements could be compared to pass or fail our migration barriers in conducting compounds. The mean error of r²SCAN was 1.56 eV for 3 loosely measured activation energies of guests in films of TiN (205% of their size, with all of ours too high). Such measurements disagree widely, and a film may have open gaps between its grains.", "clean_boundary": {"method": "r²SCAN", "crystal": "C54", "disorientation_deg": 88.03, "energy_J_m2": 0.273, "excess_volume_A": 0.12, "work_of_separation_J_m2": 3.71, "roomiest_hole_radius_A": 2.19, "roomiest_hole_radius_in_the_bulk_A": 1.74, "repeat_in_coincidence_cells": 1, "found_by": "A search of 1,394 trials on interatomic potentials, ranked by the learned PET-MAD, varied the grains' slide, the boundary's number of atoms and its repeat, at the crystal's composition. r²SCAN relaxed the lowest candidates, and this is the lowest of those that ended soundly, or the simplest that ties with it."}, "in_the_perfect_crystal": [{"defect": "As in place of Si, with one Si vacancy", "searched": {"PET-MAD": {"starts": 48, "forms": 20, "paths": 64}, "r²SCAN": {"forms": 6, "paths": 5, "further_tops_looked_at": 2}}, "forms": [{"form": "A", "As": {"neighbours_A": {"Ti": [2.53, 2.56, 2.64, 2.77, 2.8], "Si": [2.6, 2.69, 2.81, 2.91, 3.15, 3.17, 3.22, 3.28]}, "next_atom_beyond_those_A": 4.15, "Voronoi_volume_A3": 15.9, "from_the_nearest_Si_site_A": 0.07, "Bader_charge_e": -0.97}, "emptiest_Si_site_before_it_was_emptied": {"neighbours_A": {"Si": [2.52, 2.52, 2.67, 2.79, 2.79, 3.19, 3.19, 3.19, 3.19], "Ti": [2.55, 2.55, 2.74, 2.74, 2.78]}, "next_atom_beyond_those_A": 4.18, "Voronoi_volume_A3": 13.9}, "nearest_atom_to_that_site_now_A": 2.46, "As_to_that_A": 2.46, "over_the_lowest_form_eV": {"r²SCAN": 0.0}}, {"form": "B", "As": {"neighbours_A": {"Ti": [2.51, 2.55, 2.69, 2.72, 2.84], "Si": [2.53, 2.66, 2.79, 2.93, 3.13]}, "next_atom_beyond_those_A": 3.23, "Voronoi_volume_A3": 15.5, "from_the_nearest_Si_site_A": 0.14, "Bader_charge_e": -1.02}, "emptiest_Si_site_before_it_was_emptied": {"neighbours_A": {"Si": [2.52, 2.52, 2.67, 2.79, 2.79, 3.19, 3.19, 3.19, 3.19], "Ti": [2.55, 2.55, 2.74, 2.74, 2.78]}, "next_atom_beyond_those_A": 4.18, "Voronoi_volume_A3": 13.9}, "nearest_atom_to_that_site_now_A": 2.52, "As_to_that_A": 2.65, "over_the_lowest_form_eV": {"r²SCAN": 0.04}}, {"form": "C", "As": {"neighbours_A": {"Ti": [2.54, 2.54, 2.7, 2.73, 2.78], "Si": [2.59, 2.6, 2.76, 2.88, 2.89, 3.2, 3.22, 3.22, 3.23]}, "next_atom_beyond_those_A": 4.17, "Voronoi_volume_A3": 14.5, "from_the_nearest_Si_site_A": 0.02, "Bader_charge_e": -0.95}, "emptiest_Si_site_before_it_was_emptied": {"neighbours_A": {"Si": [2.52, 2.52, 2.67, 2.79, 2.79, 3.19, 3.19, 3.19, 3.19], "Ti": [2.55, 2.55, 2.74, 2.74, 2.78]}, "next_atom_beyond_those_A": 4.18, "Voronoi_volume_A3": 13.9}, "nearest_atom_to_that_site_now_A": 2.52, "As_to_that_A": 4.74, "over_the_lowest_form_eV": {"r²SCAN": 0.33}}, {"form": "D", "As": {"neighbours_A": {"Ti": [2.53, 2.53, 2.69, 2.7, 2.77], "Si": [2.61, 2.61, 2.73, 2.88, 2.88, 3.22, 3.22, 3.22, 3.22]}, "next_atom_beyond_those_A": 4.18, "Voronoi_volume_A3": 14.4, "from_the_nearest_Si_site_A": 0.01, "Bader_charge_e": -0.96}, "emptiest_Si_site_before_it_was_emptied": {"neighbours_A": {"Si": [2.52, 2.52, 2.67, 2.79, 2.79, 3.19, 3.19, 3.19, 3.19], "Ti": [2.55, 2.55, 2.74, 2.74, 2.78]}, "next_atom_beyond_those_A": 4.18, "Voronoi_volume_A3": 13.9}, "nearest_atom_to_that_site_now_A": 2.51, "As_to_that_A": 5.47, "over_the_lowest_form_eV": {"r²SCAN": 0.33}}], "main_hops": [{"hop": 1, "between_forms": ["B", "B"], "atoms_that_move_A": [["As", 2.52]], "As_at_the_top": {"neighbours_A": {"Si": [2.38, 2.51], "Ti": [2.53, 2.53, 2.56, 2.67]}, "next_atom_beyond_those_A": 3.24, "Voronoi_volume_A3": 17.1, "Bader_charge_e": -1.18}, "top_over_its_two_ends_eV": {"r²SCAN": [0.37, 0.37]}, "top_over_the_lowest_form_eV": {"r²SCAN": 0.41}}, {"hop": 2, "between_forms": ["one that isn't listed", "C"], "atoms_that_move_A": [["Si", 2.59]], "Si_at_the_top": {"neighbours_A": {"Si": [2.3, 2.4], "Ti": [2.5, 2.52, 2.55, 2.71]}, "next_atom_beyond_those_A": 3.16, "Voronoi_volume_A3": 16.7, "Bader_charge_e": -0.75}, "top_over_the_lowest_form_eV": {"r²SCAN": 0.62}}, {"hop": 3, "between_forms": ["D", "C"], "atoms_that_move_A": [["Si", 2.62]], "Si_at_the_top": {"neighbours_A": {"Si": [2.29, 2.4], "Ti": [2.5, 2.52, 2.55, 2.73]}, "next_atom_beyond_those_A": 3.14, "Voronoi_volume_A3": 16.7, "Bader_charge_e": -0.72}, "top_over_its_two_ends_eV": {"r²SCAN": [0.36, 0.37]}, "top_over_the_lowest_form_eV": {"r²SCAN": 0.7}}], "lowest_route_in_any_direction": {"hops_in_a_repeat": 18, "repeat_A": 4.78, "highest_hop": 3, "migration_barrier_eV": {"r²SCAN": 0.7, "PBEsol": 0.78, "RPBE": 0.7}}}], "at_the_boundary": [{"defect": "As in place of Si, with one Si vacancy", "searched": {"PET-MAD": {"starts": 102, "forms": 82, "paths": 258}, "r²SCAN": {"forms": 21, "paths": 21, "further_tops_looked_at": 19}}, "forms": [{"form": "A", "As": {"height_A": 0.87, "neighbours_A": {"Ti": [2.55, 2.6, 2.66, 2.76, 2.86], "Si": [2.56, 2.86, 2.91, 3.19]}, "next_atom_beyond_those_A": 3.27, "Voronoi_volume_A3": 18.0, "from_the_nearest_Si_site_A": 0.3, "Bader_charge_e": -0.97}, "emptiest_Si_site_before_it_was_emptied": {"height_A": 1.15, "neighbours_A": {"Si": [2.31, 2.47, 2.7, 2.71], "Ti": [2.48, 2.59, 2.66, 2.79, 2.84]}, "next_atom_beyond_those_A": 3.07, "Voronoi_volume_A3": 14.1}, "nearest_atom_to_that_site_now_A": 2.02, "As_to_that_A": 2.02, "over_the_lowest_form_eV": {"r²SCAN": 0.0}}, {"form": "B", "As": {"height_A": 1.93, "neighbours_A": {"Ti": [2.54, 2.61, 2.7, 2.71, 2.85], "Si": [2.59, 2.61, 2.84, 2.89]}, "next_atom_beyond_those_A": 3.18, "Voronoi_volume_A3": 16.0, "from_the_nearest_Si_site_A": 0.12, "Bader_charge_e": -1.02}, "emptiest_Si_site_before_it_was_emptied": {"height_A": 1.15, "neighbours_A": {"Si": [2.31, 2.47, 2.7, 2.71], "Ti": [2.48, 2.59, 2.66, 2.79, 2.84]}, "next_atom_beyond_those_A": 3.07, "Voronoi_volume_A3": 14.1}, "nearest_atom_to_that_site_now_A": 2.19, "As_to_that_A": 2.59, "over_the_lowest_form_eV": {"r²SCAN": 0.24}}, {"form": "C", "As": {"height_A": 1.12, "neighbours_A": {"Si": [2.4, 2.64], "Ti": [2.49, 2.57, 2.61, 2.87, 2.87]}, "next_atom_beyond_those_A": 3.2, "Voronoi_volume_A3": 17.4, "from_the_nearest_Si_site_A": 1.47, "Bader_charge_e": -1.16}, "emptiest_Si_site_before_it_was_emptied": {"height_A": 1.99, "neighbours_A": {"Si": [2.47, 2.57, 2.7, 2.71, 2.72, 3.2, 3.2, 3.25], "Ti": [2.57, 2.58, 2.75, 2.76, 2.77]}, "next_atom_beyond_those_A": 3.91, "Voronoi_volume_A3": 14.1}, "nearest_atom_to_that_site_now_A": 1.47, "As_to_that_A": 1.47, "over_the_lowest_form_eV": {"r²SCAN": 0.29}}, {"form": "D", "As": {"height_A": 1.13, "neighbours_A": {"Si": [2.37, 2.5, 2.9], "Ti": [2.54, 2.56, 2.68, 2.72, 2.87]}, "next_atom_beyond_those_A": 3.07, "Voronoi_volume_A3": 15.7, "from_the_nearest_Si_site_A": 0.13, "Bader_charge_e": -1.17}, "emptiest_Si_site_before_it_was_emptied": {"height_A": 1.99, "neighbours_A": {"Si": [2.47, 2.57, 2.7, 2.71, 2.72, 3.2, 3.2, 3.25], "Ti": [2.57, 2.58, 2.75, 2.76, 2.77]}, "next_atom_beyond_those_A": 3.91, "Voronoi_volume_A3": 14.1}, "nearest_atom_to_that_site_now_A": 1.61, "As_to_that_A": 2.59, "host_atoms_well_off_their_sites": 1, "over_the_lowest_form_eV": {"r²SCAN": 0.66}}, {"form": "E", "As": {"height_A": 1.08, "neighbours_A": {"Si": [2.34, 2.56, 2.85, 2.86], "Ti": [2.5, 2.6, 2.69, 2.74, 2.82]}, "next_atom_beyond_those_A": 3.16, "Voronoi_volume_A3": 14.9, "from_the_nearest_Si_site_A": 0.08, "Bader_charge_e": -1.17}, "emptiest_Si_site_before_it_was_emptied": {"height_A": 1.15, "neighbours_A": {"Si": [2.31, 2.47, 2.7, 2.71], "Ti": [2.48, 2.59, 2.66, 2.79, 2.84]}, "next_atom_beyond_those_A": 3.07, "Voronoi_volume_A3": 14.1}, "nearest_atom_to_that_site_now_A": 2.19, "As_to_that_A": 4.75, "over_the_lowest_form_eV": {"r²SCAN": 0.72}}, {"form": "F", "As": {"height_A": 1.07, "neighbours_A": {"Si": [2.34, 2.57, 2.82, 2.84], "Ti": [2.5, 2.59, 2.72, 2.73, 2.8]}, "next_atom_beyond_those_A": 3.17, "Voronoi_volume_A3": 14.9, "from_the_nearest_Si_site_A": 0.1, "Bader_charge_e": -1.16}, "emptiest_Si_site_before_it_was_emptied": {"height_A": 1.15, "neighbours_A": {"Si": [2.31, 2.47, 2.7, 2.71], "Ti": [2.48, 2.59, 2.66, 2.79, 2.84]}, "next_atom_beyond_those_A": 3.07, "Voronoi_volume_A3": 14.1}, "nearest_atom_to_that_site_now_A": 2.17, "As_to_that_A": 5.13, "over_the_lowest_form_eV": {"r²SCAN": 0.76}}, {"form": "G", "As": {"height_A": 1.07, "neighbours_A": {"Si": [2.33, 2.56, 2.84, 2.84], "Ti": [2.5, 2.6, 2.71, 2.74, 2.81]}, "next_atom_beyond_those_A": 3.17, "Voronoi_volume_A3": 14.9, "from_the_nearest_Si_site_A": 0.09, "Bader_charge_e": -1.18}, "emptiest_Si_site_before_it_was_emptied": {"height_A": 1.15, "neighbours_A": {"Si": [2.31, 2.47, 2.7, 2.71], "Ti": [2.48, 2.59, 2.66, 2.79, 2.84]}, "next_atom_beyond_those_A": 3.07, "Voronoi_volume_A3": 14.1}, "nearest_atom_to_that_site_now_A": 2.18, "As_to_that_A": 5.25, "over_the_lowest_form_eV": {"r²SCAN": 0.77}}, {"form": "H", "As": {"height_A": 1.08, "neighbours_A": {"Si": [2.33, 2.55, 2.81, 2.83], "Ti": [2.5, 2.59, 2.7, 2.73, 2.79]}, "next_atom_beyond_those_A": 3.15, "Voronoi_volume_A3": 14.7, "from_the_nearest_Si_site_A": 0.07, "Bader_charge_e": -1.19}, "emptiest_Si_site_before_it_was_emptied": {"height_A": 1.99, "neighbours_A": {"Si": [2.47, 2.57, 2.7, 2.71, 2.72, 3.2, 3.2, 3.25], "Ti": [2.57, 2.58, 2.75, 2.76, 2.77]}, "next_atom_beyond_those_A": 3.91, "Voronoi_volume_A3": 14.1}, "nearest_atom_to_that_site_now_A": 2.43, "As_to_that_A": 4.01, "over_the_lowest_form_eV": {"r²SCAN": 1.11}}], "main_hops": [{"hop": 1, "between_forms": ["D", "B"], "atoms_that_move_A": [["As", 2.48], ["Si", 1.43]], "As_at_the_top": {"height_A": 1.57, "neighbours_A": {"Si": [2.38, 2.58, 2.78], "Ti": [2.52, 2.56, 2.58, 2.67]}, "next_atom_beyond_those_A": 3.29, "Voronoi_volume_A3": 16.8, "Bader_charge_e": -1.1}, "top_over_its_two_ends_eV": {"r²SCAN": [0.37, 0.79]}, "top_over_the_lowest_form_eV": {"r²SCAN": 1.03}}, {"hop": 2, "between_forms": ["C", "E"], "atoms_that_move_A": [["Si", 2.46], ["As", 1.45]], "As_at_the_top": {"height_A": 1.1, "neighbours_A": {"Si": [2.35, 2.62, 2.9], "Ti": [2.49, 2.61, 2.68, 2.71, 2.92]}, "next_atom_beyond_those_A": 3.13, "Voronoi_volume_A3": 15.5, "Bader_charge_e": -1.14}, "top_over_its_two_ends_eV": {"r²SCAN": [0.78, 0.35]}, "top_over_the_lowest_form_eV": {"r²SCAN": 1.07}}, {"hop": 3, "between_forms": ["one that isn't listed", "one that isn't listed"], "atoms_that_move_A": [["Si", 2.43]], "Si_at_the_top": {"height_A": 1.32, "neighbours_A": {"Si": [2.45, 2.67, 2.83, 2.89], "Ti": [2.47, 2.48, 3.01]}, "next_atom_beyond_those_A": 3.12, "Voronoi_volume_A3": 17.4, "Bader_charge_e": -0.46}, "top_over_the_lowest_form_eV": {"r²SCAN": 1.25}}, {"hop": 4, "between_forms": ["A", "F"], "atoms_that_move_A": [["Si", 2.57], ["Si", 2.4]], "Si_at_the_top": {"height_A": 1.65, "neighbours_A": {"Si": [2.31, 2.44, 2.82], "Ti": [2.5, 2.55, 2.57, 2.74]}, "next_atom_beyond_those_A": 3.2, "Voronoi_volume_A3": 16.2, "Bader_charge_e": -0.69}, "top_over_its_two_ends_eV": {"r²SCAN": [1.3, 0.54]}, "top_over_the_lowest_form_eV": {"r²SCAN": 1.3}}, {"hop": 5, "between_forms": ["G", "H"], "atoms_that_move_A": [["Si", 2.45]], "Si_at_the_top": {"height_A": 1.66, "neighbours_A": {"Si": [2.31, 2.44, 2.83], "Ti": [2.49, 2.54, 2.57, 2.73]}, "next_atom_beyond_those_A": 3.19, "Voronoi_volume_A3": 16.4, "Bader_charge_e": -0.71}, "top_over_its_two_ends_eV": {"r²SCAN": [0.59, 0.25]}, "top_over_the_lowest_form_eV": {"r²SCAN": 1.36}}], "lowest_route_along_[100]": {"hops_in_a_repeat": 14, "repeat_A": {"[100]": 4.78, "[01-1]": 0.0}, "highest_hop": 5, "migration_barrier_eV": {"r²SCAN": 1.36, "PBEsol": 1.35, "RPBE": 1.31}}, "lowest_route_along_[01-1]": {"hops_in_a_repeat": 34, "repeat_A": {"[100]": 0.0, "[01-1]": 5.92}, "highest_hop": 4, "migration_barrier_eV": {"r²SCAN": 1.3, "PBEsol": 1.27, "RPBE": 1.22}}}], "result": {"in the perfect crystal": {"migration_barrier_eV": {"r²SCAN": 0.7, "PBEsol": 0.78, "RPBE": 0.7}}, "along [100]": {"migration_barrier_eV": {"r²SCAN": 1.36, "PBEsol": 1.35, "RPBE": 1.31}}, "along [01-1]": {"migration_barrier_eV": {"r²SCAN": 1.3, "PBEsol": 1.27, "RPBE": 1.22}}, "segregation_energy_eV_negative_if_bound": {"r²SCAN": -0.58, "PBEsol": -0.61, "RPBE": -0.57}, "easiest_top_over_the_lowest_state_in_the_perfect_crystal_eV": {"r²SCAN": 0.72, "PBEsol": 0.66, "RPBE": 0.65}, "easiest_direction_less_the_perfect_crystal_eV": {"r²SCAN": 0.6, "PBEsol": 0.49, "RPBE": 0.52}, "agreement": "The methods agree on the sign. In r²SCAN, PBEsol and RPBE the migration barrier is higher along the boundary. They span 0.11 eV, or 18% of the largest.", "with_the_segregation_energy_counted": {"about": "That difference plus the segregation energy is the change in the activation energy of the flux that this defect carries, while it's dilute and in equilibrium with the perfect crystal. A strongly bound one soon fills its sites, and then gains less. Another defect may carry more.", "easiest_direction_less_the_perfect_crystal_eV": {"r²SCAN": 0.02, "PBEsol": -0.12, "RPBE": -0.05}, "agreement": "In PBEsol that flux has a lower activation energy along the boundary. In r²SCAN and RPBE the difference is within 0.05 eV of zero. They span 0.14 eV, or 117% of the largest."}, "log10_rates": {"about": "The common logarithm of (kT/h) exp(−E/kT), per second, with that migration barrier as E. The prefactor is assumed, and entropies and correlation are left out, so it may be off by a few powers of ten. It's for a defect that is already there.", "at_100_C": {"easiest direction": {"r²SCAN": -4.7, "PBEsol": -4.3, "RPBE": -3.6, "spread": 1.1}, "perfect crystal": {"r²SCAN": 3.4, "PBEsol": 2.4, "RPBE": 3.4, "spread": 1.0}}, "at_400_C": {"easiest direction": {"r²SCAN": 3.4, "PBEsol": 3.6, "RPBE": 4.0, "spread": 0.6}, "perfect crystal": {"r²SCAN": 7.9, "PBEsol": 7.3, "RPBE": 7.9, "spread": 0.6}}}}, "structures": {"of": "As in place of Si, with one Si vacancy, at the boundary, relaxed in r²SCAN", "cell_A": [[9.5577, 5.9227, 0.0], [-9.5577, 5.9227, 0.0], [0.0, 0.0, 23.9105]], "boundary_at_z_A": 11.96, "symbols": "Ti Ti Ti Ti Ti Ti Ti Ti Si Si Si Si Si Si Si Si Si Si Si Si Si Si Si Si Si Si Si Si Si Si Si Si Si Si Si Si Si Si Si Si Ti Ti Ti Ti Ti Ti Ti Ti Ti Ti Ti Ti Ti Ti Ti Ti Ti Ti Ti Ti Ti Ti Ti Ti Ti Ti Ti Ti Ti Ti Ti Ti Ti Ti Ti Ti Ti Ti Ti Ti Ti Ti Ti Ti Ti Ti Ti Ti Ti Ti Ti Ti Ti Ti Ti Ti Si Si Si Si Si Si Si Si Si Si Si Si Si Si Si Si Si Si Si Si Si Si Si Si Si Si Si Si Si Si Si Si Si Si Si Si Si Si Si Si Si Si Si Si Si Si Si Si Si Si Si Si Si Si Si Si Si Si Si Si Si Si Si Si Si Si Si Si Si Si Si Si Si Si Si Si Si Si Si Si Si Si Si Si Si Si Si Si Si Si Si Si Si Si As", "lowest_form_A": [[-4.14, 10.6, 0.0], [-0.64, 7.63, 0.0], [0.64, 4.67, 0.0], [4.14, 1.71, 0.0], [0.64, 10.6, 0.0], [4.14, 7.63, 0.0], [5.42, 10.6, 0.0], [8.92, 7.63, 0.0], [-1.78, 11.53, 1.15], [-3.0, 8.57, 1.15], [-0.6, 9.53, 1.99], [-4.18, 6.57, 1.99], [-0.6, 9.53, 21.92], [-4.18, 6.57, 21.92], [-3.0, 8.57, 22.76], [-1.78, 11.53, 22.76], [3.0, 5.61, 1.15], [1.78, 2.65, 1.15], [4.18, 3.61, 1.99], [0.6, 0.65, 1.99], [4.18, 3.61, 21.92], [0.6, 0.65, 21.92], [1.78, 2.65, 22.76], [3.0, 5.61, 22.76], [3.0, 11.53, 1.15], [1.78, 8.57, 1.15], [4.18, 9.53, 1.99], [0.6, 6.57, 1.99], [4.18, 9.53, 21.92], [0.6, 6.57, 21.92], [1.78, 8.57, 22.76], [3.0, 11.53, 22.76], [7.78, 11.53, 1.15], [6.56, 8.57, 1.15], [8.95, 9.53, 1.99], [5.38, 6.57, 1.99], [8.95, 9.53, 21.92], [5.38, 6.57, 21.92], [6.56, 8.57, 22.76], [7.78, 11.53, 22.76], [-1.78, 7.5, 3.03], [-3.0, 10.46, 3.03], [-0.6, 7.4, 5.98], [-4.18, 10.36, 5.98], [-2.98, 10.24, 8.98], [-1.78, 7.34, 8.96], [-0.64, 7.15, 11.92], [-4.18, 10.14, 11.95], [-2.98, 10.27, 14.96], [-1.78, 7.28, 15.01], [-4.18, 10.36, 17.93], [-0.6, 7.4, 17.93], [-1.78, 7.5, 20.88], [-3.0, 10.46, 20.88], [3.0, 1.57, 3.03], [1.78, 4.54, 3.03], [4.18, 1.48, 5.98], [0.6, 4.44, 5.98], [1.78, 4.34, 8.92], [2.99, 1.38, 8.92], [4.13, 1.24, 11.97], [0.63, 4.22, 11.96], [1.78, 4.34, 14.99], [3.02, 1.4, 14.97], [0.6, 4.44, 17.93], [4.18, 1.48, 17.93], [3.0, 1.57, 20.88], [1.78, 4.54, 20.88], [3.0, 7.5, 3.03], [1.78, 10.46, 3.03], [4.19, 7.4, 5.98], [0.59, 10.36, 5.98], [1.78, 10.27, 8.94], [3.0, 7.31, 8.93], [4.14, 7.16, 11.96], [0.65, 10.13, 11.95], [1.78, 10.26, 14.98], [2.99, 7.31, 14.98], [0.58, 10.37, 17.91], [4.18, 7.4, 17.93], [3.0, 7.5, 20.88], [1.78, 10.46, 20.88], [7.78, 7.5, 3.03], [6.56, 10.46, 3.03], [8.96, 7.4, 5.98], [5.37, 10.36, 5.98], [6.56, 10.27, 8.93], [7.78, 7.3, 8.93], [8.92, 7.16, 11.96], [5.42, 10.13, 11.96], [6.56, 10.26, 14.99], [7.78, 7.33, 14.99], [5.37, 10.36, 17.94], [8.97, 7.4, 17.93], [7.78, 7.5, 20.88], [6.56, 10.46, 20.88], [-4.19, 8.43, 3.98], [-0.59, 11.39, 3.98], [-1.79, 9.44, 5.03], [-2.99, 6.48, 5.03], [-1.79, 11.28, 6.94], [-2.98, 8.32, 6.95], [-4.19, 6.37, 7.98], [-0.58, 9.35, 7.98], [-4.23, 8.21, 9.95], [-0.58, 11.19, 9.95], [-3.03, 6.23, 10.8], [-2.98, 6.22, 13.11], [-4.09, 8.25, 13.9], [-0.6, 11.19, 13.99], [-0.63, 9.36, 15.85], [-4.19, 6.38, 15.93], [-2.99, 8.32, 16.98], [-1.8, 11.3, 16.98], [-2.99, 6.48, 18.89], [-1.79, 9.44, 18.88], [-0.59, 11.39, 19.93], [-4.19, 8.43, 19.93], [0.59, 2.51, 3.98], [4.19, 5.47, 3.98], [2.99, 3.52, 5.02], [1.79, 0.56, 5.02], [2.99, 5.36, 6.93], [1.79, 2.4, 6.93], [0.6, 0.46, 7.97], [4.18, 3.41, 7.97], [0.6, 2.31, 9.96], [4.17, 5.26, 9.96], [2.98, 3.27, 10.81], [1.79, 0.32, 10.82], [1.77, 0.31, 13.13], [3.01, 3.28, 13.11], [0.6, 2.32, 13.95], [4.17, 5.28, 13.95], [4.22, 3.41, 15.92], [0.57, 0.45, 15.92], [1.8, 2.4, 16.97], [3.0, 5.36, 16.98], [1.78, 0.56, 18.88], [2.99, 3.52, 18.89], [4.19, 5.47, 19.93], [0.59, 2.51, 19.93], [0.59, 8.43, 3.98], [4.19, 11.39, 3.98], [2.99, 9.44, 5.02], [1.79, 6.48, 5.02], [2.99, 11.28, 6.93], [1.79, 8.32, 6.94], [0.58, 6.37, 7.98], [4.19, 9.33, 7.97], [0.64, 8.21, 9.94], [4.18, 11.19, 9.96], [3.01, 9.19, 10.81], [1.8, 6.22, 10.81], [1.76, 6.24, 13.12], [3.0, 9.19, 13.11], [0.52, 8.25, 13.92], [4.18, 11.19, 13.95], [4.19, 9.34, 15.93], [0.59, 6.38, 15.93], [1.78, 8.32, 16.97], [2.99, 11.28, 16.98], [1.79, 6.49, 18.88], [2.98, 9.44, 18.88], [4.19, 11.39, 19.93], [0.59, 8.43, 19.92], [5.37, 8.43, 3.98], [8.97, 11.39, 3.98], [7.77, 9.44, 5.03], [6.57, 6.48, 5.03], [7.77, 11.29, 6.94], [6.56, 8.32, 6.94], [5.38, 6.36, 7.98], [8.96, 9.33, 7.98], [5.38, 8.24, 9.96], [8.95, 11.2, 9.96], [7.78, 9.19, 10.8], [6.53, 6.27, 10.81], [6.61, 6.19, 13.11], [7.78, 9.2, 13.11], [5.39, 8.22, 13.94], [8.96, 11.19, 13.95], [8.98, 9.34, 15.94], [5.38, 6.36, 15.93], [6.56, 8.33, 16.98], [7.77, 11.27, 17.0], [6.57, 6.48, 18.89], [7.77, 9.44, 18.89], [8.97, 11.39, 19.93], [5.37, 8.43, 19.93], [-1.82, 9.26, 11.09]], "top_of_the_easiest_route_A": [[-4.14, 10.6, 0.0], [-0.64, 7.63, 0.0], [0.64, 4.67, 0.0], [4.14, 1.71, 0.0], [0.64, 10.6, 0.0], [4.14, 7.63, 0.0], [5.42, 10.6, 0.0], [8.92, 7.63, 0.0], [-1.78, 11.53, 1.15], [-3.0, 8.57, 1.15], [-0.6, 9.53, 1.99], [-4.18, 6.57, 1.99], [-0.6, 9.53, 21.92], [-4.18, 6.57, 21.92], [-3.0, 8.57, 22.76], [-1.78, 11.53, 22.76], [3.0, 5.61, 1.15], [1.78, 2.65, 1.15], [4.18, 3.61, 1.99], [0.6, 0.65, 1.99], [4.18, 3.61, 21.92], [0.6, 0.65, 21.92], [1.78, 2.65, 22.76], [3.0, 5.61, 22.76], [3.0, 11.53, 1.15], [1.78, 8.57, 1.15], [4.18, 9.53, 1.99], [0.6, 6.57, 1.99], [4.18, 9.53, 21.92], [0.6, 6.57, 21.92], [1.78, 8.57, 22.76], [3.0, 11.53, 22.76], [7.78, 11.53, 1.15], [6.56, 8.57, 1.15], [8.95, 9.53, 1.99], [5.38, 6.57, 1.99], [8.95, 9.53, 21.92], [5.38, 6.57, 21.92], [6.56, 8.57, 22.76], [7.78, 11.53, 22.76], [-1.78, 7.5, 3.03], [-3.0, 10.46, 3.03], [-0.6, 7.4, 5.97], [-4.19, 10.36, 5.98], [-3.0, 10.26, 8.95], [-1.79, 7.33, 8.94], [-0.65, 7.17, 11.96], [-4.18, 10.12, 11.94], [-3.05, 10.25, 15.01], [-1.79, 7.3, 14.98], [-4.19, 10.36, 17.92], [-0.6, 7.41, 17.93], [-1.78, 7.5, 20.88], [-3.0, 10.46, 20.88], [3.0, 1.58, 3.03], [1.78, 4.54, 3.03], [4.18, 1.48, 5.98], [0.59, 4.44, 5.98], [1.77, 4.34, 8.92], [2.98, 1.38, 8.94], [4.16, 1.25, 11.96], [0.61, 4.22, 11.94], [1.77, 4.36, 15.0], [2.96, 1.37, 14.94], [0.59, 4.43, 17.93], [4.18, 1.47, 17.94], [3.0, 1.58, 20.88], [1.78, 4.53, 20.89], [3.0, 7.5, 3.03], [1.78, 10.46, 3.03], [4.18, 7.4, 5.98], [0.59, 10.36, 5.98], [1.77, 10.28, 8.93], [3.0, 7.31, 8.92], [4.15, 7.15, 11.96], [0.67, 10.11, 11.93], [1.82, 10.21, 15.05], [3.0, 7.3, 14.99], [0.6, 10.35, 17.93], [4.18, 7.4, 17.94], [3.0, 7.49, 20.88], [1.78, 10.45, 20.89], [7.78, 7.5, 3.03], [6.56, 10.46, 3.03], [8.96, 7.4, 5.97], [5.37, 10.36, 5.98], [6.55, 10.27, 8.91], [7.77, 7.3, 8.93], [8.87, 7.22, 11.92], [5.4, 10.12, 11.96], [6.54, 10.28, 14.98], [7.81, 7.29, 14.98], [5.38, 10.36, 17.94], [8.96, 7.4, 17.95], [7.78, 7.5, 20.88], [6.56, 10.46, 20.88], [-4.19, 8.43, 3.98], [-0.59, 11.39, 3.98], [-1.79, 9.44, 5.02], [-2.99, 6.48, 5.02], [-1.79, 11.28, 6.94], [-3.0, 8.32, 6.94], [-4.2, 6.37, 7.97], [-0.58, 9.34, 7.97], [-4.25, 8.2, 9.93], [-0.54, 11.24, 9.95], [-3.02, 6.22, 10.8], [-3.02, 6.23, 13.11], [-4.16, 8.24, 13.94], [-1.52, 9.36, 13.3], [-0.61, 9.36, 15.91], [-4.22, 6.37, 15.92], [-3.0, 8.32, 16.98], [-1.78, 11.29, 16.94], [-2.99, 6.48, 18.89], [-1.79, 9.45, 18.88], [-0.59, 11.38, 19.93], [-4.19, 8.43, 19.93], [0.59, 2.51, 3.98], [4.19, 5.47, 3.98], [2.99, 3.52, 5.02], [1.78, 0.56, 5.02], [2.98, 5.36, 6.93], [1.78, 2.4, 6.93], [0.59, 0.46, 7.96], [4.17, 3.41, 7.96], [0.61, 2.28, 9.96], [4.16, 5.26, 9.96], [2.98, 3.27, 10.81], [1.81, 0.34, 10.94], [0.89, 0.18, 13.61], [2.97, 3.24, 13.11], [0.56, 2.44, 13.92], [4.17, 5.26, 13.95], [4.16, 3.38, 15.93], [0.58, 0.4, 16.02], [1.78, 2.39, 16.95], [2.99, 5.36, 16.99], [1.79, 0.56, 18.89], [2.98, 3.51, 18.88], [4.19, 5.46, 19.93], [0.59, 2.5, 19.94], [0.59, 8.43, 3.98], [4.19, 11.39, 3.98], [2.99, 9.44, 5.02], [1.78, 6.48, 5.02], [2.98, 11.29, 6.93], [1.78, 8.33, 6.93], [0.58, 6.37, 7.97], [4.18, 9.34, 7.97], [0.65, 8.21, 9.95], [4.16, 11.19, 9.97], [3.0, 9.2, 10.81], [1.8, 6.21, 10.8], [1.78, 6.23, 13.1], [3.0, 9.18, 13.12], [0.62, 8.23, 13.96], [4.12, 11.2, 13.92], [4.21, 9.32, 15.94], [0.58, 6.38, 15.94], [1.79, 8.3, 17.0], [3.0, 11.29, 16.99], [1.78, 6.48, 18.89], [3.0, 9.44, 18.9], [4.19, 11.39, 19.93], [0.59, 8.43, 19.93], [5.36, 8.43, 3.98], [8.97, 11.39, 3.98], [7.77, 9.44, 5.03], [6.56, 6.48, 5.03], [7.76, 11.29, 6.93], [6.56, 8.32, 6.93], [5.36, 6.36, 7.98], [8.96, 9.33, 7.98], [5.36, 8.24, 9.96], [8.94, 11.21, 9.95], [7.77, 9.22, 10.79], [6.52, 6.26, 10.81], [6.63, 6.16, 13.12], [7.75, 9.21, 13.11], [5.4, 8.2, 13.95], [8.94, 11.2, 13.95], [8.96, 9.33, 15.94], [5.37, 6.38, 15.93], [6.58, 8.32, 16.97], [7.76, 11.29, 16.98], [6.57, 6.48, 18.88], [7.77, 9.44, 18.89], [8.97, 11.39, 19.93], [5.37, 8.42, 19.94], [-1.83, 9.22, 10.94]]}, "run_times": ["search for forms and paths on the learned potential PET-MAD (191 atoms): 2,250 s on 16 vCPUs (AMD EPYC).", "r²SCAN relaxations of forms, paths and saddles in the DFT code, 16 runs (191 atoms): 11 to 129 s each on one H100.", "force constants on the learned potential PET-MAD, from which DFT's optimiser starts, 13 runs (191 atoms): 48 to 306 s each on 8 vCPUs (AMD EPYC, Intel Xeon).", "search for forms and paths on the learned potential PET-MAD, 11 runs (95 to 191 atoms): 3 to 323 s each on 8 vCPUs (AMD EPYC, Intel Xeon).", "r²SCAN single point, with a search for lower electronic states, in the DFT code, 14 runs (191 to 192 atoms): 33 to 46 s each on one H100.", "PBEsol stresses of the perfect crystal, for its lattice, in the DFT code (6 atoms): 76 s on 16 vCPUs (AMD EPYC).", "PBEsol single point, with a search for lower electronic states, in the DFT code, 4 runs (191 atoms): 23 to 42 s each on one H100.", "RPBE stresses of the perfect crystal, for its lattice, in the DFT code (6 atoms): 59 s on 16 vCPUs (AMD EPYC).", "RPBE single point, with a search for lower electronic states, in the DFT code, 4 runs (191 atoms): 21 to 28 s each on one H100.", "PBEsol single point, with a search for lower electronic states, in the DFT code (192 atoms): 19 s on one H200.", "RPBE single point, with a search for lower electronic states, in the DFT code (192 atoms): 24 s on one H200.", "r²SCAN relaxations of forms, paths and saddles in the DFT code, 9 runs (95 atoms): 106 to 539 s each on 8 vCPUs (AMD EPYC, AMD EPYC 9755).", "r²SCAN single point, with a search for lower electronic states, in the DFT code, 8 runs (95 to 96 atoms): 285 to 710 s each on 8 vCPUs (AMD EPYC, AMD EPYC 9755, Intel Xeon Platinum 8488C).", "PBEsol single point, with a search for lower electronic states, in the DFT code, 4 runs (95 to 96 atoms): 106 to 202 s each on 8 vCPUs (AMD EPYC, Intel Xeon).", "RPBE single point, with a search for lower electronic states, in the DFT code, 4 runs (95 to 96 atoms): 94 to 149 s each on 8 vCPUs (AMD EPYC, AMD EPYC 9755)."]}